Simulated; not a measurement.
{"interface": "coincidence interface of Mo(110) with Ti(0001)", "series": ["Clean interfaces of Mo(110) with liners and caps", "Clean interfaces of conductors with Ti(0001)"], "method": "Plane-wave PAW r²SCAN in our DFT code, at 0 K, with a smooth cutoff centred on 450 eV. The cell is a superlattice of 146 atoms and 105 Å², with no vacuum. The wire, Mo, has its own lattice, and its partner is strained to fit. The atoms and the period were relaxed with 3×2 k-points in the plane and 0.25 eV of Gaussian smearing. The works are from single points with 6×3 k-points and 0.2 eV, extrapolated to no smearing, each with a search for lower electronic states, magnetic ones included. The superlattice's k-points are staggered along z on purpose, for which our DFT code can warn of an asymmetric mesh. A parted cell has 13 Å of vacuum and a dipole correction, and was shaken and relaxed, with the atoms at the superlattice's second interface held. No reconstruction of a bare face was searched for. r²SCAN+rVV10, PBEsol and RPBE are single points on those structures, scaled to their own volumes of Mo.", "search": "The learned potentials PET-MAD-XS and PET-MAD proposed forms of a slab, in two independent searches. They made 60 relaxations and 80 short anneals, over translations of one crystal and over the number of Mo atoms at the interface. DFT's low forms then had 4 anneals of 20 ps on another learned potential. The orientation and the partner's termination were chosen, and not searched. The interface was kept sharp, so mixing and reaction weren't tried. r²SCAN relaxed 3 of the forms. The lowest (on the finer mesh, where several were close), or a more symmetric one within 0.03 eV of it, was closed into the superlattice, whose second interface is as cut. That was relaxed again when shaken, and with the potential's likeliest vacancies and extra Mo atoms. Nothing there was over 0.05 eV lower.", "known_errors": "On the same structures of nine interfaces with small repeats and no magnetic metal, two of them with compound wires, VASP's r²SCAN (with rVV10 for one), on other k-points, gave works of separation within 0.05 J/m², and within 1.4%, of our DFT code's. In 12 interfaces with elemental wires that were drawn at random, and in five on SiO2, further anneals of twice the length, from another seed, found no form over 0.05 eV lower. No conductor's thickness was tested. A real liner is often amorphous, off its formula, oxidised or mixed with the wire, and a small cell has no widely spaced misfit dislocations.", "lab_check": "This sort missed its lab check, of works of adhesion. Differences between pairs were off by 1.35 J/m², or 143% of their measured size. Ours was the weakest of the one to three interfaces that we calculated for a pair. Those are at 0 K, and their bare faces can be far more reactive than real ones, while most measurements were made hot.", "doubts": ["Some of these results are doubtful; see the notes after them."], "works": {"about": "The work of adhesion parts the two materials, and leaves a perfect face of Mo. It's also the work of separation. The last work parts the wire itself, and leaves its 15 nearest atoms in the cell on the partner, in the nearest minimum.", "work_of_adhesion_J_m2": {"r²SCAN": 4.78, "r²SCAN+rVV10": 5.33, "PBEsol": 5.12, "RPBE": 4.25}, "work_of_parting_within_the_wire_J_m2": {"r²SCAN": 5.77, "r²SCAN+rVV10": 6.42, "PBEsol": 5.96, "RPBE": 5.01}, "weaker_cut_by_the_works_of_separation_and_of_parting": {"between the materials": ["r²SCAN", "r²SCAN+rVV10", "PBEsol", "RPBE"]}}, "r²SCAN": {"surface_cells_of_wire_and_partner": [15, 14], "angle_between_their_shortest_lattice_vectors_deg": 0.4, "wire_strain_percent": 0, "partner_principal_strains_percent": [1.4, -0.6], "wire_thickness_A": 13.4, "partner_thickness_A": 9.2, "wire_atoms_in_a_full_layer": 15, "wire_atoms_added_at_the_interface": 0, "wires_outer_layers": [{"atoms": 15, "spacing_from_the_partners_first_layer_A": 2.27}], "pairs_across_the_interface": {"Mo-Ti": {"shortest_A": 2.65, "within_3.77_A": {"pairs_per_nm2": 53.2, "mean_A": 3.0}}}, "layers": {"the wire's first layer": {"Mo": {"atoms": 15, "range_of_heights_A": 0.07}}, "the partner's first layer": {"Ti": {"atoms": 14, "range_of_heights_A": 0.12}}, "the wire's middle": {"Mo": {"atoms": 30}}, "the partner's middle": {"Ti": {"atoms": 28}}}, "work_functions_of_the_bare_faces_eV": {"wire": 4.59, "partner, as strained": 4.02}, "sum_of_the_sizes_of_the_atoms_moments_muB": {"joined": 0.0, "parted between the materials": 24.7, "parted within the wire": 0.0}, "with_more_or_fewer_of_the_wires_atoms": {"about": "These are on the relaxations' mesh, with atoms taken from or given to bulk Mo. The search's slabs have only about 8 Å of the wire, with a free face, and could slide and rebuild. The defects began in the wire's first two layers, and were relaxed with the period and the second interface held, so the two can differ.", "lowest_slab_found_by_atoms_added_eV": {"-1": 2.73, "0": 0.0}}}, "structure": {"about": "The superlattice's repeat, relaxed in r²SCAN, in Å. The interface is at z = 11.29, with the wire below it, and x is the wire's [-111].", "cell": [[0.0, -7.718, 0.0], [13.643, 0.0, 0.0], [-0.46, 0.285, 22.588]], "atoms": ["Mo 11.646 -6.025 1.233", "Mo 10.736 -3.445 1.234", "Mo 12.555 -0.888 1.236", "Mo 13.466 -3.466 1.241", "Mo 9.826 -0.869 1.242", "Mo 0.731 -6.041 1.252", "Mo 8.916 -6.009 1.252", "Mo 8.004 -3.431 1.260", "Mo 1.644 -0.903 1.263", "Mo 2.561 -3.481 1.268", "Mo 7.094 -0.860 1.277", "Mo 3.474 -6.051 1.283", "Mo 6.187 -6.012 1.296", "Mo 4.380 -0.897 1.299", "Mo 5.282 -3.453 1.304", "Mo 13.458 -7.320 3.477", "Mo 0.726 -2.178 3.478", "Mo 12.550 -4.743 3.478", "Mo 11.645 -2.167 3.479", "Mo 10.739 -7.308 3.481", "Mo 1.635 -4.748 3.482", "Mo 9.833 -4.732 3.483", "Mo 8.927 -2.161 3.487", "Mo 2.544 -7.316 3.489", "Mo 8.021 -7.310 3.491", "Mo 6.201 -2.169 3.493", "Mo 5.285 -7.312 3.493", "Mo 3.456 -2.167 3.494", "Mo 4.370 -4.738 3.494", "Mo 7.113 -4.740 3.494", "Mo 5.288 -3.456 5.714", "Mo 4.373 -0.886 5.714", "Mo 2.542 -3.455 5.715", "Mo 1.630 -0.884 5.715", "Mo 3.458 -6.029 5.716", "Mo 0.721 -6.031 5.717", "Mo 6.199 -6.025 5.719", "Mo 13.458 -3.463 5.722", "Mo 12.552 -0.892 5.725", "Mo 7.108 -0.875 5.727", "Mo 11.646 -6.033 5.728", "Mo 10.741 -3.456 5.730", "Mo 8.017 -3.446 5.731", "Mo 9.836 -0.880 5.731", "Mo 8.928 -6.021 5.731", "Mo 3.460 -2.170 7.904", "Mo 4.362 -4.726 7.909", "Mo 2.556 -7.328 7.911", "Mo 5.269 -7.289 7.927", "Mo 1.649 -4.764 7.931", "Mo 6.182 -2.143 7.941", "Mo 7.100 -4.722 7.946", "Mo 0.739 -2.193 7.948", "Mo 13.470 -7.333 7.956", "Mo 8.011 -7.300 7.957", "Mo 12.559 -4.755 7.966", "Mo 8.920 -2.158 7.968", "Mo 9.831 -4.736 7.972", "Mo 11.650 -2.179 7.974", "Mo 10.740 -7.317 7.975", "Mo 6.198 -5.947 10.113", "Mo 5.287 -3.403 10.124", "Mo 0.731 -6.109 10.133", "Mo 1.643 -0.936 10.134", "Mo 7.091 -0.790 10.146", "Mo 4.375 -0.857 10.153", "Mo 2.562 -3.478 10.159", "Mo -0.166 -3.544 10.163", "Mo 7.996 -3.374 10.164", "Mo 3.470 -6.025 10.165", "Mo 8.909 -5.972 10.176", "Mo 12.566 -0.955 10.178", "Mo 11.650 -6.070 10.185", "Mo 9.821 -0.858 10.185", "Mo 10.736 -3.464 10.188", "Ti 6.941 -4.391 12.393", "Ti 5.971 -1.660 12.398", "Ti 7.891 -7.077 12.410", "Ti -0.029 0.067 12.411", "Ti 0.929 -2.666 12.414", "Ti 9.797 -4.685 12.417", "Ti 8.842 -2.029 12.418", "Ti 10.748 -7.337 12.420", "Ti 12.656 -4.957 12.423", "Ti 11.699 -2.280 12.424", "Ti 4.994 -6.552 12.425", "Ti 1.912 -5.483 12.442", "Ti 3.976 -3.627 12.512", "Ti 2.937 -0.695 12.512", "Ti 7.281 -2.528 14.704", "Ti 6.314 -7.469 14.709", "Ti 8.272 -5.272 14.717", "Ti 5.356 -4.653 14.726", "Ti 3.301 -6.635 14.733", "Ti 9.238 -0.289 14.736", "Ti 12.131 -0.689 14.738", "Ti 2.283 -3.873 14.740", "Ti 11.168 -5.708 14.742", "Ti 10.201 -3.007 14.744", "Ti 4.334 -1.769 14.744", "Ti 13.089 -3.404 14.745", "Ti 0.397 -6.129 14.751", "Ti 1.323 -1.136 14.752", "Ti 6.960 -4.211 17.044", "Ti 7.887 -6.936 17.045", "Ti 8.839 -1.943 17.051", "Ti 3.956 -3.587 17.052", "Ti 11.727 -2.339 17.052", "Ti 10.760 -7.355 17.053", "Ti 6.004 -1.475 17.055", "Ti 9.797 -4.657 17.058", "Ti 12.690 -5.059 17.061", "Ti 4.987 -6.434 17.064", "Ti 2.931 -0.701 17.069", "Ti 0.015 -0.076 17.080", "Ti 1.970 -5.599 17.086", "Ti 1.006 -2.821 17.092", "Ti 4.314 -1.732 19.280", "Ti 5.352 -4.664 19.287", "Ti 6.375 0.128 19.357", "Ti 3.292 -6.521 19.369", "Ti 10.229 -3.064 19.372", "Ti 9.272 -0.388 19.373", "Ti 11.179 -5.724 19.376", "Ti 13.086 -3.315 19.378", "Ti 12.130 -0.659 19.379", "Ti 7.357 -2.683 19.383", "Ti 8.314 -5.413 19.384", "Ti 0.393 -5.984 19.386", "Ti 2.315 -3.690 19.397", "Ti 1.344 -0.955 19.404", "Mo 11.190 -1.877 21.608", "Mo 10.276 -6.988 21.611", "Mo 12.105 -4.483 21.611", "Mo 9.360 -4.386 21.618", "Mo 13.016 -7.085 21.620", "Mo 4.813 -7.030 21.631", "Mo 0.286 -1.966 21.632", "Mo 8.449 -1.795 21.632", "Mo 5.721 -1.859 21.638", "Mo 3.907 -4.481 21.642", "Mo 1.191 -4.549 21.651", "Mo 7.551 -6.946 21.662", "Mo 6.640 -4.401 21.664", "Mo 2.995 -1.934 21.671", "Mo 2.084 -7.108 21.684"]}, "notes_on_the_results": {"doubts": ["Every layer of the partner has left its own lattice, by 0.18 Å or more, so the values are for that distorted crystal.", "For the parted cell our DFT code warned of lost_moment (in PBEsol) and unconfirmed_state (in PBEsol and RPBE)."]}, "run_times": ["search for the interface's forms with the learned potentials PET-MAD-XS and PET-MAD, 2 runs (116 atoms): 443 to 1,017 s each on 16 vCPUs (AMD EPYC, Intel Xeon).", "r²SCAN relaxation of a bulk crystal, in our DFT code, 2 runs (2 atoms): 8 to 9 s each on 8 vCPUs (AMD EPYC).", "r²SCAN relaxation, in our DFT code, 2 runs (115 to 116 atoms): 239 to 398 s each on 16 vCPUs (AMD EPYC).", "anneals by molecular dynamics, and relaxations with a learned potential, and not DFT (116 atoms): 367 s on one shared H100.", "r²SCAN relaxation, in our DFT code, 10 runs (116 to 146 atoms): 11 to 30 s each on one H200.", "search for the second interface's translation with the learned potential PET-MAD (146 atoms): 117 s on 8 vCPUs (AMD EPYC).", "search for vacancies and extra atoms with the learned potential PET-MAD (146 atoms): 225 s on 16 vCPUs (AMD EPYC).", "r²SCAN single point, in our DFT code, 4 runs (146 atoms): 60 to 317 s each on one H200.", "r²SCAN+rVV10 relaxation of a bulk crystal, in our DFT code (2 atoms): 11 s on 8 vCPUs (AMD EPYC).", "r²SCAN+rVV10 single point, in our DFT code, 3 runs (146 atoms): 62 to 157 s each on one H200.", "PBEsol relaxation of a bulk crystal, in our DFT code (2 atoms): 7 s on 8 vCPUs (AMD EPYC).", "PBEsol single point, in our DFT code, 3 runs (146 atoms): 27 to 145 s each on one H200.", "RPBE relaxation of a bulk crystal, in our DFT code (2 atoms): 9 s on 8 vCPUs (AMD EPYC).", "RPBE single point, in our DFT code, 3 runs (146 atoms): 29 to 84 s each on one H200."]}